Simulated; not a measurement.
{"material": "R-3m CaGa₂As₂(10-14) on P2₁2₁2 As₂SO₆(001)", "family": "junctions of semiconductors and insulators", "design": {"substrate": "As2SO6", "film": "CaGa2As2", "fit": 1}, "method": "One abrupt interface between two stoichiometric slabs in vacuum, at 0 K, with the film strained to the substrate. Indices are on the axes of each space group's standard setting. Each crystal was relaxed beforehand in r²SCAN+rVV10 in VASP. The learned potential PET-MAD ranked its faces and endings, and with D3 chose the arrangement, and but for magnetic metals and some other magnets set the film's thinning and inner displacements and each slab's far face, which DFT holds as they are. r²SCAN+rVV10 in our DFT code (PAW, 480 eV, dipole correction) relaxed up to 6 Å on each side of the interface, and the same atoms of each slab alone, for up to three pairs of endings. The values are those of the pair with the highest work of separation less the cost of its two cuts, which is the potential's less what the bare slabs gain in DFT. Band edges are those of the unstrained bulk crystals in HSE06, plus any spin–orbit shift from r²SCAN in VASP, lined up by the atoms' potentials in each slab's middle, and followed to the interface along any field there.", "check_against_measurements": {"summary": "The valence offsets were compared with published measurements on 103 pairs, whatever face was measured, and the conduction offsets on 40, many of them derived from measured gaps. They were 0.91 and 0.93 eV off (root mean square). Half of the valence offsets were within 0.38 eV, but 19 missed by over 1 eV, and the worst by 3.9 eV. Sorted afterwards, those with a face that is said to be made neutral by a partly filled plane, or with a warning of a field, did no better than predicting no change, and those with a gap of over 6 eV were about 1.2 eV off. The work and the dipole are unchecked. About a fifth of the library was added after this comparison: most of its magnets, ordered alloys and semimetals, every crystal of over 24 atoms, and those with Pr, Nd or a noble gas.", "properties": {"valence offset": {"bar": "missed, with a mean error in a change of 0.92 eV, against a bar of 0.35 and 1.76 for predicting no change", "least_change_taken_as_resolved": "0.95 eV"}, "conduction offset": {"bar": "missed, with a mean error in a change of 0.70 eV, against a bar of 0.35 and 1.42 for predicting no change", "least_change_taken_as_resolved": "0.95 eV"}}}, "known_limit": "Our DFT code often warns that a k-mesh, which is shifted off Γ, lacks the crystal's symmetry. For 107 bulk crystals with that warning, the HSE06 gaps were within 0.1 eV of VASP's. Its effect on the slabs is untested.", "warnings": ["Nothing tests how far the two crystals would react in time, or whether this interface could be grown. Other faces, endings or oxygen contents can give very different values."], "substrate": {"formula": "As2SO6", "space_group": "P2_12_12", "lattice_lengths_A": [4.614, 11.477, 4.665], "face": "(001)", "cells_in_the_ending": 1, "outer_planes_before_relaxing": "O₂, As₂S at 0.8 Å, O₂ at 1.1 Å, O₄ at 1.7 Å", "on_the_relaxed_bare_face": "each element's outermost atom lies at a depth of 0.0 Å for O, 0.8 Å for S and 0.8 Å for As", "hse06_gap_eV": 5.72, "r2scan_rvv10_gap_without_spin_orbit_coupling_eV": 4.84, "spin_orbit_coupling_included": true, "bare_ionisation_energy_eV": 7.84, "bare_electron_affinity_eV": 2.12}, "film": {"formula": "CaGa2As2", "space_group": "R-3m", "lattice_lengths_A": [3.976, 3.976, 24.89], "face": "(10-14)", "cells_in_the_ending": 1, "outer_planes_before_relaxing": "Ga, CaAs₂ at 0.6 Å, Ga at 1.2 Å", "on_the_relaxed_bare_face": "each element's outermost atom lies at a depth of 0.0 Å for As, 0.2 Å for Ga and 0.2 Å for Ca", "note": "The lattice lengths are the unstrained crystal's, and the bare levels the strained film's.", "hse06_gap_eV": 0.4, "r2scan_rvv10_gap_without_spin_orbit_coupling_eV": 0.18, "spin_orbit_coupling_included": true, "bare_ionisation_energy_eV": 3.16, "bare_electron_affinity_eV": 2.76}, "fit": "3 cells of CaGa₂As₂(10-14) on 2 of As₂SO₆(001), with [20-2-1] along [100], in 105.9 Å² and 264 atoms; the film is strained by −2.7% and −3.8% in the plane and +0.9% along its normal", "values": {"valence_offset_eV": 5.02, "conduction_offset_eV": -0.3, "work_of_separation_J_per_m2": 0.37, "shortest_distance_across_A": 2.44, "interface_dipole_eV": 0.34, "alignment": "straddling (type I), with the lower conduction edge in CaGa₂As₂ and the higher valence edge in CaGa₂As₂"}, "standard_errors": {}, "definitions": {"valence_offset_eV": "The film's valence edge less the substrate's.", "conduction_offset_eV": "The film's conduction edge less the substrate's.", "work_of_separation_J_per_m2": "The energy to part the interface into two relaxed slabs, with the film still strained.", "shortest_distance_across_A": "The shortest distance between an atom of the substrate and one of the film.", "interface_dipole_eV": "How far joining raises the film's levels against the substrate's, from where a common vacuum level puts them."}, "search": ["the learned potential PET-MAD, with D3's dispersion, relaxed 32 placings, and has a work of separation of 0.58 J/m² for this one", "As₂SO₆ ends, before relaxing and in one cell of its face, in O₂, As₂S at 0.8 Å, O₂ at 1.1 Å, O₄ at 1.7 Å", "CaGa₂As₂ ends, before relaxing and in one cell of its face, in Ga, CaAs₂ at 0.6 Å, Ga at 1.2 Å"], "other_endings": [], "bonding": "shortest distance across 2.44 Å (Ca–O, the film's atom first); contacts within 1.17 times their covalent radii and 0.7 Å of both atoms' shortest: Ca–O 1.9 per nm² at 2.44–2.53 Å", "structure": {"cell_A": [[9.228, 0.0, 0.0], [0.0, 11.477, 0.0], [0.0, 0.0, 56.0]], "symbols": "O O S As As O O O O O O O O As As S O O O O S As As O O O O O O O O As As S O O O O S As As O O O O O O O O As As S O O O O S As As O O O O O O O O As As S O O O O S As As O O O O O O O O As As S O O O O S As As O O O O O O O O As As S O O O O S As As O O O O O O O O As As S O O O O S As As O O O O O O O O As As S O O Ga As Ca As Ga Ga As Ca As Ga Ga As Ca As Ga Ga As Ca As Ga Ga As Ca As Ga Ga As Ca As Ga Ga As Ca As Ga Ga As Ca As Ga Ga As Ca As Ga Ga As Ca As Ga Ga As Ca As Ga Ga As Ca As Ga Ga As Ca As Ga Ga As Ca As Ga Ga As Ca As Ga Ga As Ca As Ga Ga As Ca As Ga Ga As Ca As Ga Ga As Ca As Ga Ga As Ca As Ga Ga As Ca As Ga Ga As Ca As Ga Ga As Ca As Ga Ga As Ca As Ga", "substrate_atoms": 144, "positions_from_the_learned_potential_A": [[2.85, 4.64, 7.18], [1.69, 6.8, 7.17], [2.29, 5.74, 7.93], [3.34, 2.29, 7.97], [1.27, 9.22, 7.97], [0.4, 2.79, 8.23], [4.21, 8.74, 8.23], [3.41, 6.27, 8.84], [1.24, 5.24, 8.94], [1.09, 10.94, 8.82], [3.56, 0.54, 8.79], [2.7, 2.99, 9.48], [1.91, 8.48, 9.45], [1.04, 3.54, 9.74], [3.58, 7.93, 9.72], [0.0, 0.01, 9.75], [0.57, 1.08, 10.54], [4.02, 10.43, 10.53], [2.89, 4.67, 11.85], [1.73, 6.8, 11.84], [2.31, 5.74, 12.62], [3.38, 2.21, 12.69], [1.23, 9.27, 12.69], [0.43, 2.75, 12.97], [4.18, 8.73, 12.97], [3.38, 6.26, 13.56], [1.23, 5.21, 13.56], [1.08, 10.95, 13.59], [3.54, 0.53, 13.59], [2.74, 2.99, 14.18], [1.87, 8.48, 14.18], [1.08, 3.53, 14.46], [3.54, 7.95, 14.46], [0.0, 0.0, 14.53], [0.58, 1.07, 15.31], [4.04, 10.41, 15.31], [2.88, 4.67, 16.51], [1.73, 6.81, 16.51], [2.31, 5.74, 17.29], [3.38, 2.21, 17.35], [1.23, 9.27, 17.35], [0.43, 2.75, 17.63], [4.18, 8.73, 17.63], [3.38, 6.26, 18.23], [1.23, 5.21, 18.23], [1.08, 10.95, 18.25], [3.54, 0.53, 18.25], [2.74, 2.99, 18.85], [1.87, 8.48, 18.85], [1.08, 3.53, 19.12], [3.54, 7.95, 19.12], [0.0, 0.0, 19.19], [0.57, 1.07, 19.99], [4.03, 10.42, 19.99], [2.98, 4.64, 21.28], [1.74, 6.75, 21.21], [2.4, 5.74, 22.0], [3.45, 2.15, 22.04], [1.18, 9.19, 22.01], [0.31, 2.78, 22.3], [4.17, 8.88, 22.46], [3.47, 6.33, 22.92], [1.33, 5.23, 23.0], [1.04, 10.92, 22.93], [3.56, 0.4, 22.88], [2.69, 2.9, 23.53], [1.82, 8.42, 23.52], [1.08, 3.54, 23.71], [3.48, 8.0, 23.86], [9.13, 11.42, 23.77], [0.4, 1.07, 24.56], [3.53, 10.48, 24.84], [7.46, 4.64, 7.18], [6.31, 6.8, 7.17], [6.91, 5.74, 7.93], [7.96, 2.29, 7.97], [5.88, 9.22, 7.97], [5.01, 2.79, 8.23], [8.82, 8.74, 8.23], [8.02, 6.27, 8.84], [5.86, 5.24, 8.94], [5.7, 10.94, 8.82], [8.17, 0.54, 8.79], [7.31, 2.99, 9.48], [6.53, 8.48, 9.45], [5.65, 3.54, 9.74], [8.19, 7.93, 9.72], [4.62, 0.01, 9.75], [5.19, 1.08, 10.54], [8.63, 10.43, 10.53], [7.5, 4.67, 11.85], [6.34, 6.8, 11.84], [6.92, 5.74, 12.62], [8.0, 2.21, 12.69], [5.84, 9.27, 12.69], [5.05, 2.75, 12.97], [8.79, 8.73, 12.97], [8.0, 6.26, 13.56], [5.84, 5.21, 13.56], [5.69, 10.95, 13.59], [8.15, 0.53, 13.59], [7.35, 2.99, 14.18], [6.49, 8.48, 14.18], [5.69, 3.53, 14.46], [8.15, 7.95, 14.46], [4.61, 0.0, 14.53], [5.19, 1.07, 15.31], [8.65, 10.41, 15.31], [7.5, 4.67, 16.51], [6.34, 6.81, 16.51], [6.92, 5.74, 17.29], [8.0, 2.21, 17.35], [5.84, 9.27, 17.35], [5.05, 2.75, 17.63], [8.79, 8.73, 17.63], [8.0, 6.26, 18.23], [5.84, 5.21, 18.23], [5.69, 10.95, 18.25], [8.15, 0.53, 18.25], [7.35, 2.99, 18.85], [6.49, 8.48, 18.85], [5.69, 3.53, 19.12], [8.15, 7.95, 19.12], [4.61, 0.0, 19.19], [5.2, 1.06, 19.99], [8.66, 10.4, 19.99], [7.43, 4.5, 21.53], [6.24, 6.61, 21.41], [6.86, 5.63, 22.24], [7.85, 2.32, 22.12], [5.82, 9.46, 22.32], [5.07, 2.68, 22.49], [8.75, 8.7, 22.34], [8.0, 6.21, 23.09], [5.87, 5.13, 23.29], [5.62, 10.88, 23.64], [8.05, 0.4, 22.84], [7.3, 2.84, 23.82], [6.48, 8.41, 23.62], [5.61, 3.41, 24.06], [8.16, 7.96, 23.86], [4.33, 0.02, 24.13], [4.65, 1.17, 24.94], [8.63, 10.36, 24.65], [3.25, 8.32, 48.7], [4.7, 6.4, 48.83], [6.86, 8.31, 48.59], [8.94, 10.23, 48.65], [0.98, 8.31, 47.97], [4.85, 10.23, 46.23], [6.27, 8.32, 45.66], [8.45, 6.41, 45.63], [1.35, 8.32, 45.46], [2.8, 6.41, 44.98], [6.51, 8.31, 43.16], [7.94, 6.4, 42.63], [0.87, 8.33, 42.55], [3.03, 10.25, 42.49], [4.46, 8.35, 41.95], [8.13, 10.22, 40.12], [0.33, 8.32, 39.59], [2.49, 6.42, 39.51], [4.65, 8.34, 39.45], [6.08, 6.43, 38.91], [0.53, 8.31, 37.08], [1.95, 6.4, 36.55], [4.11, 8.33, 36.48], [6.27, 10.25, 36.41], [7.7, 8.35, 35.87], [2.15, 10.22, 34.04], [3.58, 8.32, 33.51], [5.74, 6.42, 33.44], [7.89, 8.34, 33.37], [0.1, 6.43, 32.83], [3.82, 8.33, 30.99], [5.25, 6.41, 30.48], [7.37, 8.35, 30.31], [0.32, 10.23, 30.34], [1.75, 8.36, 29.76], [5.57, 10.27, 27.96], [6.87, 8.32, 27.34], [8.99, 6.42, 27.43], [1.91, 8.36, 27.2], [3.25, 6.37, 27.27], [3.25, 0.67, 48.7], [4.7, 10.23, 48.83], [6.86, 0.66, 48.59], [8.94, 2.58, 48.65], [0.98, 0.66, 47.97], [4.85, 2.58, 46.23], [6.27, 0.67, 45.66], [8.45, 10.23, 45.63], [1.35, 0.67, 45.46], [2.8, 10.24, 44.98], [6.51, 0.66, 43.16], [7.94, 10.23, 42.63], [0.87, 0.68, 42.55], [3.03, 2.6, 42.49], [4.46, 0.69, 41.95], [8.13, 2.57, 40.12], [0.33, 0.67, 39.59], [2.49, 10.24, 39.51], [4.65, 0.69, 39.45], [6.08, 10.26, 38.91], [0.53, 0.66, 37.08], [1.95, 10.23, 36.55], [4.11, 0.68, 36.48], [6.27, 2.6, 36.41], [7.7, 0.69, 35.87], [2.15, 2.57, 34.04], [3.58, 0.67, 33.51], [5.74, 10.24, 33.44], [7.89, 0.69, 33.37], [0.1, 10.26, 32.83], [3.8, 0.67, 31.01], [5.25, 10.25, 30.51], [7.42, 0.69, 30.34], [0.31, 2.6, 30.38], [1.71, 0.69, 29.85], [5.62, 2.59, 28.04], [6.96, 0.71, 27.49], [8.91, 10.25, 27.0], [1.79, 0.74, 27.4], [3.33, 10.37, 27.05], [3.25, 4.49, 48.7], [4.7, 2.58, 48.83], [6.86, 4.49, 48.59], [8.94, 6.4, 48.65], [0.98, 4.49, 47.97], [4.85, 6.41, 46.23], [6.27, 4.49, 45.66], [8.45, 2.58, 45.63], [1.35, 4.5, 45.46], [2.8, 2.58, 44.98], [6.51, 4.48, 43.16], [7.94, 2.58, 42.63], [0.87, 4.5, 42.55], [3.03, 6.43, 42.49], [4.46, 4.52, 41.95], [8.13, 6.4, 40.12], [0.33, 4.49, 39.59], [2.49, 2.59, 39.51], [4.65, 4.51, 39.45], [6.08, 2.61, 38.91], [0.53, 4.48, 37.08], [1.95, 2.58, 36.55], [4.11, 4.5, 36.48], [6.27, 6.43, 36.41], [7.7, 4.52, 35.87], [2.15, 6.4, 34.04], [3.58, 4.49, 33.51], [5.74, 2.59, 33.44], [7.89, 4.51, 33.37], [0.1, 2.61, 32.83], [3.8, 4.51, 31.0], [5.25, 2.59, 30.55], [7.4, 4.48, 30.29], [0.34, 6.43, 30.35], [1.72, 4.48, 29.79], [5.57, 6.39, 27.9], [6.92, 4.48, 27.31], [8.73, 2.5, 26.18], [1.84, 4.42, 27.2], [3.33, 2.54, 27.34]], "relaxed_positions_A": [[2.85, 4.64, 7.18], [1.69, 6.8, 7.17], [2.29, 5.74, 7.93], [3.34, 2.29, 7.97], [1.27, 9.22, 7.97], [0.4, 2.79, 8.23], [4.21, 8.74, 8.23], [3.41, 6.27, 8.84], [1.24, 5.24, 8.94], [1.09, 10.94, 8.82], [3.56, 0.54, 8.79], [2.7, 2.99, 9.48], [1.91, 8.48, 9.45], [1.04, 3.54, 9.74], [3.58, 7.93, 9.72], [0.0, 0.01, 9.75], [0.57, 1.08, 10.54], [4.02, 10.43, 10.53], [2.89, 4.67, 11.85], [1.73, 6.8, 11.84], [2.31, 5.74, 12.62], [3.38, 2.21, 12.69], [1.23, 9.27, 12.69], [0.43, 2.75, 12.97], [4.18, 8.73, 12.97], [3.38, 6.26, 13.56], [1.23, 5.21, 13.56], [1.08, 10.95, 13.59], [3.54, 0.53, 13.59], [2.74, 2.99, 14.18], [1.87, 8.48, 14.18], [1.08, 3.53, 14.46], [3.54, 7.95, 14.46], [0.0, 0.0, 14.53], [0.58, 1.07, 15.31], [4.04, 10.41, 15.31], [2.88, 4.67, 16.51], [1.73, 6.81, 16.51], [2.31, 5.74, 17.29], [3.38, 2.21, 17.35], [1.23, 9.27, 17.35], [0.43, 2.75, 17.63], [4.18, 8.73, 17.63], [3.38, 6.26, 18.23], [1.23, 5.21, 18.23], [1.08, 10.95, 18.25], [3.54, 0.53, 18.25], [2.74, 2.99, 18.85], [1.87, 8.48, 18.85], [1.08, 3.53, 19.12], [3.54, 7.95, 19.12], [0.0, 0.0, 19.19], [0.57, 1.07, 19.98], [4.04, 10.4, 19.97], [2.98, 4.8, 21.2], [1.81, 6.93, 21.19], [2.31, 5.82, 21.97], [3.33, 2.32, 22.02], [1.16, 9.37, 22.1], [0.21, 2.77, 22.27], [4.13, 8.75, 22.36], [3.24, 6.3, 23.08], [1.12, 5.24, 22.72], [1.0, 11.09, 23.03], [3.44, 0.56, 22.78], [2.56, 3.02, 23.5], [1.8, 8.56, 23.58], [0.91, 3.61, 23.69], [3.46, 8.05, 23.88], [9.09, 11.57, 23.9], [0.3, 1.26, 24.65], [3.7, 10.47, 24.59], [7.46, 4.64, 7.18], [6.31, 6.8, 7.17], [6.91, 5.74, 7.93], [7.96, 2.29, 7.97], [5.88, 9.22, 7.97], [5.01, 2.79, 8.23], [8.82, 8.74, 8.23], [8.02, 6.27, 8.84], [5.86, 5.24, 8.94], [5.7, 10.94, 8.82], [8.17, 0.54, 8.79], [7.31, 2.99, 9.48], [6.53, 8.48, 9.45], [5.65, 3.54, 9.74], [8.19, 7.93, 9.72], [4.62, 0.01, 9.75], [5.19, 1.08, 10.54], [8.63, 10.43, 10.53], [7.5, 4.67, 11.85], [6.34, 6.8, 11.84], [6.92, 5.74, 12.62], [8.0, 2.21, 12.69], [5.84, 9.27, 12.69], [5.05, 2.75, 12.97], [8.79, 8.73, 12.97], [8.0, 6.26, 13.56], [5.84, 5.21, 13.56], [5.69, 10.95, 13.59], [8.15, 0.53, 13.59], [7.35, 2.99, 14.18], [6.49, 8.48, 14.18], [5.69, 3.53, 14.46], [8.15, 7.95, 14.46], [4.61, 0.0, 14.53], [5.19, 1.07, 15.31], [8.65, 10.41, 15.31], [7.5, 4.67, 16.51], [6.34, 6.81, 16.51], [6.92, 5.74, 17.29], [8.0, 2.21, 17.35], [5.84, 9.27, 17.35], [5.05, 2.75, 17.63], [8.79, 8.73, 17.63], [8.0, 6.26, 18.23], [5.84, 5.21, 18.23], [5.69, 10.95, 18.25], [8.15, 0.53, 18.25], [7.35, 2.99, 18.85], [6.49, 8.48, 18.85], [5.69, 3.53, 19.12], [8.15, 7.95, 19.12], [4.61, 0.0, 19.19], [5.19, 1.07, 19.98], [8.65, 10.4, 19.97], [7.33, 4.66, 21.36], [6.18, 6.8, 21.35], [6.79, 5.76, 22.14], [7.76, 2.25, 22.11], [5.78, 9.34, 22.14], [4.95, 2.85, 22.43], [8.73, 8.83, 22.37], [7.92, 6.32, 23.0], [5.77, 5.27, 23.17], [5.57, 10.98, 23.12], [8.0, 0.49, 22.94], [7.21, 2.94, 23.68], [6.44, 8.55, 23.62], [5.58, 3.54, 24.02], [8.09, 8.03, 23.88], [4.37, 0.06, 23.88], [4.81, 1.15, 24.71], [8.63, 10.47, 24.74], [3.32, 8.15, 48.53], [4.77, 6.24, 48.66], [6.93, 8.15, 48.42], [9.01, 10.06, 48.48], [1.05, 8.15, 47.8], [4.92, 10.07, 46.06], [6.34, 8.16, 45.49], [8.52, 6.24, 45.46], [1.42, 8.16, 45.29], [2.87, 6.25, 44.81], [6.58, 8.15, 42.99], [8.01, 6.24, 42.46], [0.94, 8.17, 42.39], [3.1, 10.09, 42.32], [4.53, 8.18, 41.78], [8.2, 10.06, 39.95], [0.4, 8.15, 39.42], [2.56, 6.25, 39.35], [4.72, 8.18, 39.28], [6.15, 6.27, 38.74], [0.6, 8.15, 36.92], [2.02, 6.24, 36.38], [4.18, 8.17, 36.31], [6.34, 10.09, 36.24], [7.77, 8.18, 35.7], [2.22, 10.06, 33.88], [3.65, 8.15, 33.34], [5.8, 6.25, 33.27], [7.96, 8.18, 33.2], [0.17, 6.27, 32.66], [3.85, 8.17, 30.84], [5.28, 6.24, 30.29], [7.42, 8.17, 30.18], [0.35, 10.07, 30.16], [1.79, 8.18, 29.61], [5.7, 10.07, 27.83], [6.99, 8.15, 27.14], [9.09, 6.25, 27.29], [1.99, 8.17, 27.02], [3.42, 6.24, 27.12], [3.32, 0.5, 48.53], [4.77, 10.07, 48.66], [6.93, 0.5, 48.42], [9.01, 2.41, 48.48], [1.05, 0.5, 47.8], [4.92, 2.42, 46.06], [6.34, 0.5, 45.49], [8.52, 10.07, 45.46], [1.42, 0.51, 45.29], [2.87, 10.07, 44.81], [6.58, 0.5, 42.99], [8.01, 10.07, 42.46], [0.94, 0.51, 42.39], [3.1, 2.44, 42.32], [4.53, 0.53, 41.78], [8.2, 2.41, 39.95], [0.4, 0.5, 39.42], [2.56, 10.08, 39.35], [4.72, 0.52, 39.28], [6.15, 10.09, 38.74], [0.6, 0.5, 36.92], [2.02, 10.07, 36.38], [4.18, 0.51, 36.31], [6.34, 2.44, 36.24], [7.77, 0.53, 35.7], [2.22, 2.41, 33.88], [3.65, 0.5, 33.34], [5.8, 10.08, 33.27], [7.96, 0.52, 33.2], [0.17, 10.09, 32.66], [3.85, 0.51, 30.87], [5.28, 10.07, 30.33], [7.43, 0.52, 30.18], [0.34, 2.43, 30.14], [1.78, 0.52, 29.71], [5.72, 2.44, 27.86], [6.98, 0.52, 27.24], [9.04, 10.11, 27.11], [2.02, 0.51, 27.24], [3.47, 10.1, 27.04], [3.32, 4.33, 48.53], [4.77, 2.42, 48.66], [6.93, 4.32, 48.42], [9.01, 6.24, 48.48], [1.05, 4.32, 47.8], [4.92, 6.24, 46.06], [6.34, 4.33, 45.49], [8.52, 2.42, 45.46], [1.42, 4.33, 45.29], [2.87, 2.42, 44.81], [6.58, 4.32, 42.99], [8.01, 2.42, 42.46], [0.94, 4.34, 42.39], [3.1, 6.26, 42.32], [4.53, 4.36, 41.78], [8.2, 6.23, 39.95], [0.4, 4.33, 39.42], [2.56, 2.43, 39.35], [4.72, 4.35, 39.28], [6.15, 2.44, 38.74], [0.6, 4.32, 36.92], [2.02, 2.42, 36.38], [4.18, 4.34, 36.31], [6.34, 6.26, 36.24], [7.77, 4.36, 35.7], [2.22, 6.23, 33.88], [3.65, 4.33, 33.34], [5.8, 2.43, 33.27], [7.96, 4.35, 33.2], [0.17, 2.44, 32.66], [3.84, 4.34, 30.85], [5.28, 2.44, 30.34], [7.43, 4.33, 30.15], [0.37, 6.25, 30.16], [1.78, 4.32, 29.63], [5.7, 6.24, 27.77], [6.98, 4.33, 27.01], [9.05, 2.34, 26.88], [2.0, 4.32, 27.01], [3.46, 2.41, 27.16]], "largest_force_eV_per_A": 0.166}, "notes_on_the_results": {"warnings": ["In the slab of CaGa₂As₂, the elements' potentials have shifted from the bulk's by amounts that differ by 0.32 eV, and their mean places its edges."]}, "run_times": ["structure search with the learned potential PET-MAD and D3 (264 atoms): 888 s on 16 vCPUs (AMD EPYC).", "r²SCAN+rVV10 potentials and edges of a bulk crystal in our DFT code, 2 runs (5 to 18 atoms): 6 to 10 s each on 16 vCPUs (AMD EPYC, Intel Xeon).", "HSE06 band edges of a bulk crystal in our DFT code, 2 runs (5 to 18 atoms): 16 to 18 s each on 16 vCPUs (AMD EPYC).", "r²SCAN+rVV10 relaxation of a slab in our DFT code, 3 runs (120 to 264 atoms): 195 to 3,791 s each on 16 vCPUs (AMD EPYC, Intel Xeon).", "r²SCAN+rVV10 single point of a slab in our DFT code, 3 runs (120 to 264 atoms): 62 to 560 s each on 16 vCPUs (AMD EPYC, Intel Xeon)."]}